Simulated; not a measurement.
{"what": "One N atom of 25 eV hits bare Mo(110), along the normal, as an ion from a plasma would", "aimed_at": "a point 0.1 Å from the highest Mo atom", "series": "Other records change one of the energy, the projectile, the angle, the aim and the surface.", "method": "Born–Oppenheimer dynamics on r²SCAN forces from plane-wave PAW DFT in VASP, at a cutoff of 400 eV, with the PAW files Mo_sv_GW and N_GW_new, the Γ point, Gaussian smearing of 0.2 eV and no dipole correction. Our script moved the atoms by velocity Verlet, with a varying time step. The slab was relaxed in r²SCAN, to forces of 0.03 eV/Å, and starts at rest, with no thermal or zero-point motion. The N arrives as a neutral atom with 25 eV far from the surface, and stands for an ion that has been neutralised on its way in. It starts 1.0 Å beyond a bond's length, without spin, which the metal would soon quench, and at the speed that gives the total energy of the spin-polarised atom far away. The atoms at the slab's back are on weak springs, with friction and a mass of at least 16 daltons, so that they take up the shock as a deep solid would. Atoms over 5.4 Å to the side of the first contact have a weaker friction, which takes up what would have spread sideways, unless the projectile has touched them or they're off their sites. Spin-polarised states are tried as atoms come loose, but only for H and for those with two or more unpaired electrons when free, and not always for fast ones, which can be taken out from 1 Å beyond a bond's length. If a trial's state is lower, and the atom or group that gains the moment is loose, that gets the difference back as motion, having been pulled back by too high a state. Otherwise the difference is lost. Whatever comes clear of the slab is taken out of the cell, and its energy is corrected for the rest of its way by calculating it and the slab apart. The run ends 60 fs after the last atom had 1 eV or was on its way out, or at a limit of time or steps. It goes on for up to 510 fs after the hardest collision while a halogen, or a projectile heavier than He, is driven in and most of the energy is potential, since it may then rebound. If a bond has changed, an atom other than H is over 2 Å from its place, or the slab has gained or lost an atom, it's then relaxed with its back held, which is a sudden quench.", "surface": "The slab was cut from the bulk crystal, with 5 atomic layers. The lowest 2 are held at the bulk's places. For this impact it was repeated sideways, to 2.17 times the area. The cell is Mo₁₃₀, over 182 Å², and 8.8 Å thick. Here only 26 atoms count as its back, and the rest are free.", "known_errors": "This is one trajectory, and no yield or mean. The first collision changes smoothly with the aim and the energy, but what leaves and what damage stays can change wholly with a shift of a few tenths of an Å, as a real surface's vibrations would bring. The surface is undamaged, where one under a plasma is soon disordered. The electrons stay in their ground state, so an ion's neutralisation energy and any heating of the electrons are left out. The usual cells' sizes and frictions were tested with the learned potential NEP89 and a ZBL repulsion, on 780 impacts of Ar at 25 to 75 eV on 13 surfaces, against cells of about 800 to 1,500 atoms, which for the amorphous ones were wider but no deeper. The projectile's fate was the same in 97%, and the energy that it kept differed by a mean 0.4% of the impact's. Where either cell lost an atom off its top, both lost as many in about 70%. The counts of broken bonds differed by 28% of their mean. This sort of impact hasn't been checked against measurements.", "doubts": ["Some of these results are doubtful; see the notes after them."], "depths": "Depths count down from the host's top, which is the highest atom of its own elements in the slab at rest, outside any loose molecule, and are negative above that. Bonds are judged by distance.", "first_atoms_near_the_line_of_flight_in_r²SCAN": [{"atom": "Mo", "depth_Å": 0.0, "off_the_line_by_Å": 0.1, "bonded_to": "10 Mo", "its_shortest_bond_Å": 2.64, "Bader_charge_e": -0.06}, {"atom": "Mo", "depth_Å": 2.12, "off_the_line_by_Å": 1.47, "bonded_to": "14 Mo", "its_shortest_bond_Å": 2.64, "Bader_charge_e": 0.06}, {"atom": "Mo", "depth_Å": 2.12, "off_the_line_by_Å": 1.67, "bonded_to": "14 Mo", "its_shortest_bond_Å": 2.64, "Bader_charge_e": 0.06}, {"atom": "Mo", "depth_Å": 4.37, "off_the_line_by_Å": 0.1, "bonded_to": "14 Mo", "its_shortest_bond_Å": 2.72, "Bader_charge_e": 0.02}], "outcome_in_r²SCAN": "The N is reflected, and keeps 15.95 eV (63.8% of its energy). Nothing else leaves within 274 fs. No bond is left broken or new.", "the_trajectory_in_r²SCAN": {"fs": 274, "steps": 96, "the_projectile's_greatest_depth_Å": -1.07, "its_closest_approaches_Å": {"Mo": 1.08}, "what_came_clear": [{"what": "N", "through": "the top", "clear_after_fs": 25, "kinetic_energy_far_away_eV": 15.95, "degrees_from_the_normal": 16, "turned_by_degrees": 164, "cost_of_the_rest_of_its_way_when_taken_out_eV": -1.56}], "greatest_kinetic_energy_of_one_of_the_slab's_atoms_eV": {"Mo": {"in_the_trajectory": 10.08, "from_a_head-on_collision_of_two_free_atoms": 11.12}}, "where_the_energy_is_at_the_end_eV": {"the_motion_of_all_that_left": 15.95, "the_motion_of_all_that_stayed": 3.34, "potential_energy": 4.3, "taken_up_by_friction": 1.71, "lost_by_the_total's_error": -0.3}, "some_steps": {"columns": ["fs", "the projectile's depth, Å", "its kinetic energy, eV", "its nearest atom, Å", "the slab's kinetic energy, eV", "the potential energy, eV"], "rows": [[0.5, -3.16, 23.09, "Mo 3.16", 0.0, 1.92], [4.0, -2.53, 25.4, "Mo 2.53", 0.01, -0.32], [7.3, -1.89, 28.71, "Mo 1.89", 0.06, -3.68], [10.5, -1.27, 19.52, "Mo 1.26", 0.02, 5.43], [12.3, -1.08, 0.88, "Mo 1.08", 1.93, 22.65], [16.6, -1.53, 18.65, "Mo 1.71", 10.16, -3.6], [20.6, -2.13, 16.42, "Mo 2.51", 9.02, -0.2], [24.9, -2.74, 14.39, "Mo 3.31", 7.85, 3.0], [68.4, null, null, null, 3.2, 6.07], [238.1, null, null, null, 3.6, 4.49]]}}, "the_hardest_collision": {"about": "The step with the greatest force on the projectile, before anything had left. Its potential energy counts from the slab at rest and the projectile far away, and is a single point in each method on r²SCAN's structures. ", "fs": 12.3, "depth_Å": -1.08, "nearest_atom": "Mo", "distance_Å": 1.08, "r²SCAN_force_eV_per_Å": 149.7, "the_projectile's_kinetic_energy_eV": 0.88, "potential_energy_eV": {"r²SCAN": 22.65, "r²SCAN+rVV10": 22.58, "PBEsol": 22.02, "RPBE": 23.25}, "the_methods'_spread": "1.23 eV, which is 5% of the impact's energy"}, "starting_structure": {"about": "36 atoms at and beneath the first contact, relaxed in r²SCAN. All places are in Cartesian Å, with x and y from the aim, and z from the host's top. The line of flight crosses x = y = 0 at z = 0.00.", "cell": [[8.532, -10.725, 0.0], [13.745, 4.022, 0.0], [0.0, 0.0, 22.8]], "atoms": ["Mo -0.09 -0.03 0.00", "Mo 2.28 -1.37 0.00", "Mo 0.38 2.65 0.00", "Mo -0.57 -2.71 0.00", "Mo -2.46 1.31 0.00", "Mo 2.75 1.31 0.00", "Mo -2.94 -1.37 0.00", "Mo 1.80 -4.06 0.00", "Mo -1.99 3.99 0.00", "Mo 5.12 -0.03 0.00", "Mo 3.22 3.99 0.00", "Mo -3.41 -4.06 0.00", "Mo -5.31 -0.03 0.00", "Mo 4.65 -2.72 0.00", "Mo 0.85 5.33 0.00", "Mo 1.33 0.64 -2.12", "Mo -1.52 -0.70 -2.12", "Mo 0.85 -2.04 -2.12", "Mo -1.04 1.98 -2.12", "Mo 3.70 -0.70 -2.12", "Mo 1.80 3.32 -2.12", "Mo -1.99 -3.39 -2.12", "Mo -3.89 0.64 -2.12", "Mo 4.17 1.98 -2.12", "Mo 3.22 -3.39 -2.12", "Mo -0.57 4.66 -2.12", "Mo 0.38 -4.73 -2.12", "Mo -3.41 3.32 -2.12", "Mo -4.36 -2.04 -2.12", "Mo -0.09 -0.03 -4.37", "Mo 2.28 -1.37 -4.37", "Mo 0.38 2.65 -4.37", "Mo -0.57 -2.71 -4.37", "Mo -2.46 1.31 -4.37", "Mo 2.75 1.31 -4.37", "Mo -2.94 -1.37 -4.37"]}, "notes_on_the_results": {"doubts": ["At its start the potential energy was already 2.12 eV (8% of the impact's energy) above that of the slab and the projectile apart, as it lacked its spin."]}, "run_times": ["r²SCAN relaxation in VASP, 2 runs (130 atoms): 4,029 to 4,378 s each on 32 vCPUs (AMD EPYC).", "single points of a free atom or molecule in VASP, in several spin states (r²SCAN) (1 atoms): 36 s on 16 vCPUs (AMD EPYC).", "a leg of a r²SCAN trajectory in VASP, 3 runs (131 atoms): 5,457 to 15,117 s each on 32 vCPUs (AMD EPYC).", "single points in VASP (r²SCAN, r²SCAN+rVV10, PBEsol, RPBE), 2 runs (130 to 131 atoms): 1,387 to 2,795 s each on 32 vCPUs (AMD EPYC).", "single points of a free atom or molecule in VASP, in several spin states (r²SCAN, r²SCAN+rVV10, PBEsol, RPBE) (1 atoms): 65 s on 16 vCPUs (AMD EPYC).", "r²SCAN single point in VASP, with Bader's charges by critic2 (130 atoms): 1,314 s on 32 vCPUs (AMD EPYC)."]}